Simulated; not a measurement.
{"formula": "Ag3SiP7", "space_group": "P2_1/m", "property": "Seebeck coefficient against doping and temperature", "of": {"carriers": "electrons"}, "method": {"name": "Boltzmann equation at a constant relaxation time, on r²SCAN's bands with spin–orbit coupling", "program": "The DFT code and BoltzTraP2 26.3.1", "known_error": "In our tests on 18 doped crystals with gaps under 1 eV in r²SCAN, it missed 76 measured coefficients by 24 μV/K in the median, and nine in ten by under 100. Our checks add no k-points between the lines that a note describes, so a value can occasionally be off by several times what they show, above all where many bands cross near an edge, as in a supercell."}, "notes": ["The undoped values hang on the gap, and the coefficient above all on the assumption that electrons and holes have the same relaxation time. At 300 K they hold only for a perfect crystal, since a real one's defects can outnumber so few carriers.", "Each mass is that of one parabolic band with as many electrons and the same conductivity or Seebeck coefficient. Those are of the electrons alone, and count the undoped crystal's own among them.", "The values without an axis are for grains of all orientations side by side. In so low a symmetry the axes are the conductivity's principal ones, which are found anew at each doping and temperature.", "While one sign of carrier conducts, the coefficient depends on how the relaxation time changes with energy, and not on its length. The second set of values has scattering in proportion to the density of states, which in doped crystals missed measurements by more, nearly always falling short, and sometimes had the wrong sign.", "The highest power factor is sought among the dopings of 10¹⁷ to 10²¹ per cm³ that give the coefficient the carriers' own sign, and leave the Fermi level within 0.5 eV of the gap.", "Doping only moves the Fermi level in the static crystal's bands, which is crude at 10²¹ per cm³. Phonon drag and polarons are left out, and whether the crystal can be so doped or so heated isn't calculated."], "caution": "Some of these results are doubtful; see the notes after them.", "structure": {"cell": {"a": 6.213, "b": 10.989, "c": 6.318, "beta": 106.93}, "sites": [["Ag", "2e", 0.0775, 0.25, 0.31], ["Ag", "4f", 0.3046, 0.6161, 0.6961], ["Si", "2e", 0.6932, 0.25, 0.9455], ["P", "2e", 0.3041, 0.25, 0.731], ["P", "4f", 0.1704, 0.0816, 0.8356], ["P", "4f", 0.1992, 0.6031, 0.2779], ["P", "4f", 0.2837, 0.0806, 0.1957]], "relaxed_in": "r²SCAN", "starting_structure": "a guess, made by putting other elements into another crystal's structure, and relaxing or resizing it with learned potentials"}, "values": {"net_doping_per_cm3": [1e+18, 1e+19, 1e+20, 1e+21], "seebeck_coefficient_microvolt_per_K": {"300 K": [-460, -268, -120, -34], "600 K": [-522, -382, -201, -70], "900 K": [-129, -364, -256, -102]}, "seebeck_coefficient_with_scattering_by_density_of_states_microvolt_per_K": {"300 K": [-386, -194, -49, -12], "600 K": [-454, -294, -120, -22], "900 K": [-143, -298, -174, -39]}, "seebeck_coefficient_by_axis_microvolt_per_K": {"best conducting": {"300 K": [-459, -267, -115, -27], "600 K": [-545, -373, -191, -58], "900 K": [-10, -394, -242, -88]}, "second": {"300 K": [-462, -271, -125, -28], "600 K": [-496, -383, -202, -59], "900 K": [-280, -323, -251, null]}, "third": {"300 K": [-457, -267, -126, -52], "600 K": [-518, -401, -226, -99], "900 K": [-118, -375, -292, -132]}}, "conductivity_over_relaxation_time_1e18_per_ohm_m_s": {"300 K": [0.065, 0.64, 5.6, 36], "600 K": [0.058, 0.53, 4.9, 34], "900 K": [0.28, 0.53, 4.2, 32]}, "conductivity_over_relaxation_time_by_axis_1e18_per_ohm_m_s": {"best conducting": {"300 K": [0.094, 0.92, 8.0, 42], "600 K": [0.079, 0.73, 6.6, 40], "900 K": [0.35, 0.66, 5.5, 36]}, "second": {"300 K": [0.067, 0.65, 5.9, 37], "600 K": [0.062, 0.55, 5.2, 35], "900 K": [0.29, 0.57, 4.4, 32]}, "third": {"300 K": [0.034, 0.33, 2.9, 28], "600 K": [0.033, 0.29, 2.8, 28], "900 K": [0.19, 0.34, 2.8, 27]}}, "undoped_seebeck_coefficient_microvolt_per_K": {"300 K": -229, "600 K": -110, "900 K": -66}, "undoped_seebeck_coefficient_with_scattering_by_density_of_states_microvolt_per_K": {"300 K": -540, "600 K": -196, "900 K": -94}, "undoped_seebeck_coefficient_by_axis_microvolt_per_K": {"best conducting": {"300 K": 55, "600 K": 50, "900 K": 55}, "second": {"300 K": -584, "600 K": -312, "900 K": -216}, "third": {"300 K": -170, "600 K": -100, "900 K": -79}}, "undoped_conductivity_over_relaxation_time_1e18_per_ohm_m_s": {"300 K": 2.6e-05, "600 K": 0.022, "900 K": 0.27}, "undoped_conductivity_over_relaxation_time_by_axis_1e18_per_ohm_m_s": {"best conducting": {"300 K": 3.3e-05, "600 K": 0.029, "900 K": 0.35}, "second": {"300 K": 2.9e-05, "600 K": 0.024, "900 K": 0.27}, "third": {"300 K": 1.5e-05, "600 K": 0.014, "900 K": 0.19}}, "undoped_carriers_of_each_sign_per_cm3": {"300 K": 240000000000000.0, "600 K": 2.4e+17, "900 K": 3.4e+18}, "fermi_level_above_the_conduction_band_bottom_eV": {"300 K": [-0.07, -0.01, 0.09, 0.29], "600 K": [-0.21, -0.09, 0.05, 0.28], "900 K": [-0.27, -0.19, -0.01, 0.26]}, "conductivity_mass_in_electron_masses": {"300 K": [0.43, 0.44, 0.5, 0.78], "600 K": [0.53, 0.54, 0.58, 0.82], "900 K": [0.63, 0.64, 0.67, 0.89]}, "seebeck_mass_in_electron_masses": {"300 K": [0.77, 0.79, 0.97, 1.1], "600 K": [0.97, 0.98, 1.0, 1.2], "900 K": [1.1, 1.1, 1.1, 1.2]}, "highest_power_factor_over_relaxation_time_1e10_W_per_m_K2_s": {"300 K": 8.2, "600 K": 22, "900 K": 37}, "doping_at_that_power_factor_per_cm3": {"300 K": 1e+20, "600 K": 3e+20, "900 K": 4e+20}, "seebeck_coefficient_at_that_power_factor_microvolt_per_K": {"300 K": -106, "600 K": -138, "900 K": -149}, "gap_of_these_bands_eV": 0.59}, "ground_state": {"method": "r²SCAN", "program": "dft", "energy_above_hull_meV_per_atom": 23, "magnetic_order": "none"}, "notes_on_the_results": {"notes": ["The undoped crystal's own electrons and holes change the coefficient by 10 μV/K or more up to 10¹⁸ per cm³ at 600 K and up to 10¹⁹ at 900 K, and the second set's often at heavier doping and lower temperature too. Those values hang on the gap, and on giving electrons and holes the same relaxation time. r²SCAN usually makes a gap too narrow. HSE06 gives these bands a gap of 0.96 eV.", "The bands have a gap of 0.59 eV, against a gap of 0.60 eV without spin–orbit coupling.", "Within 0.3 eV of their bottom, the conduction bands have minima at a point near k = (0.23, 0, 0.4) (2 valleys) and at the zone-boundary point k = (0.5, 0, −0.5) (one valley, 0.08 eV higher). Here k is in the reciprocal axes of the conventional cell. Valleys with a barrier of under 15 meV between them count as one. Where two bands cross, the interpolation can make the crossing look like a valley.", "The sums count the calculated bands' states within 1.2 eV of the band edges, with BoltzTraP2's limit on the Fermi function's argument (fd._FD_XMAX) set to 60. For the second set, our script finds the mean squared velocity at each energy in bins of 0.005 meV, on up to eight randomly shifted k-meshes.", "BoltzTraP2 interpolated the bands from 848 k-points that symmetry leaves distinct, and misses further points near the edges by about 4 meV. The crystal's lattice planes lie up to 11.0 Å apart, so each k-point near a band edge was put on a line of 12 across the zone, at right angles to those planes. As a check, the sums were repeated with lines of half as many, and with a Fourier series that is smoother from one line to the next, each time with other random shifts. That changes the given tables of Seebeck coefficients and conductivities by 5% or less, with a coefficient's size taken as at least 86 μV/K and at most 500. Any that it changes by over 5%, or doesn't give, is null, as is an axis's coefficient wherever its conductivity is. So is any mass or power factor that rests on one, or itself changes by over 10%, or whose best doping isn't settled.", "The remaining notes are on the crystal's structure and ground state.", "At its size, the gap in r²SCAN is typically 20 to 40% too narrow, by our tests, and can be under half the real one."]}, "run_times": {"this_property": ["r²SCAN+SOC single point with band energies, 3 runs (22 atoms, 48 k-points): from 22 s (bands at 38 k-points) to 3.4 min (bands at 154 k-points) on 16 vCPUs, summing to 6.6 min.", "r²SCAN+SOC single point with band energies, 3 runs (22 atoms, 48 k-points): from 2.3 min (bands at 177 k-points) to 4.5 min (bands at 176 k-points) on 16 vCPUs (Intel Xeon), summing to 9.5 min.", "BoltzTraP2, band interpolation and Boltzmann transport, 3 runs (22 atoms, 11 bands): from 11 s (675 irreducible k-points) to 14 s (848 irreducible k-points) on 4 vCPUs (AMD EPYC), summing to 37 s.", "BoltzTraP2, band interpolation and search for valleys (22 atoms, 11 bands, 324 irreducible k-points): 2 s on 4 vCPUs (AMD EPYC).", "Together these used 4.3 vCPU-hours."]}}